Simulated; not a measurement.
{"property": "nucleation of a metal on a surface: a small cluster", "metal": "W", "atoms": 3, "substrate": "Si(100)-(2×1), with one H on each dimer atom", "series": ["W clusters on Si(100)-(2×1), with one H on each dimer atom, by the number of atoms", "Clusters of 3 atoms on Si(100)-(2×1), with one H on each dimer atom, by the metal", "Clusters of 3 W atoms, by the substrate"], "slab": "The slab was cut from the bulk crystal, with 7 atomic layers and an H-capped back. The lowest 2 layers and their H are held. Its cell has 80 atoms. This is the flat monohydride, whereas a wafer that was last cleaned in HF is rougher and richer in H.", "method": "Plane-wave PAW DFT, with a dipole correction, a 2×2 k-mesh shifted off Γ and 0.03 eV of Gaussian smearing, from which the energies are extrapolated to none. r²SCAN+rVV10 (cutoff 510 eV) chose the structures. PBEsol (510 eV) and rev-vdW-DF2 (510 eV) relaxed those again wherever they give a value, with no wider search. All are on r²SCAN+rVV10's lattice. In the DFT code each final energy had a search for lower electronic states with collinear spins, which doesn't try every magnetic order. There is no spin–orbit, zero-point or thermal term, and no vibrations were calculated. The free atom is in each method's lowest state, which needn't be the real atom's.", "search": "The learned potentials PET-MAD-S v1.6.0 and PET-OMat-S v1.0.0 (with D3) and a third one relaxed 594 random, grown and altered starts, some of them as deep as the lone adatom, and any that split or came within 4.3 Å of its periodic image was dropped. r²SCAN+rVV10 at 450 eV on a 1×1 k-mesh shifted off Γ began to relax 20 of their low structures, and went on with 4, of which 1 had the full settings. A potential also chose some of the relaxations' steps, but every structure here ends on DFT's own forces (at most 0.06 eV/Å, or 0.08 in the other relaxed methods). The lone adatom was relaxed from a structure that another search had found.", "definitions": "On the learned potentials most of this metal's clusters break bonds of this surface, so flat and heaped ones aren't compared. The energies are of the lowest structure that was met by relaxing clusters onto the surface, and include any reaction, so the binding against free atoms is only a lower bound. A positive binding is a gain.", "known_errors": "This method missed our own marks against measurements. In r²SCAN+rVV10, dimers' binding on metals had a median error of 47% (0.09 eV; always guessing the measured median gives 34%), too strong in 6 of 14, with the right sign in 10 of 11 changes over 0.1 eV. Lone atoms' binding, nearly all on metals, had a median error of 26% (0.53 eV; always guessing the measured median gives 15%), too strong in 21 of 26, with the right sign in 48 of 62 changes over 0.1 eV. Whether the flat cluster of six is the lower gave the observed wetting in 50 of 59 pairs, and wrongly said 'wets' in 9 and 'does not wet' in 0, while guessing that metals alone are wetted gets 50. No nitride, silica or passivated face was among these. A search of twice the effort from another seed, on 5 random pairs of this sort, ended over 0.1 eV lower for 3 of 10 structures and as much higher for 1 (by at most 0.6 eV, or 4% of that one's binding against free atoms).", "doubts": ["Some of these results are doubtful; see the notes after them."], "energies_eV": {"binding per atom, against lone adatoms": {"r²SCAN+rVV10": 0.84, "PBEsol": 0.75, "rev-vdW-DF2": 0.99}, "energy per atom over the bulk metal": {"r²SCAN+rVV10": 2.61, "PBEsol": 2.29, "rev-vdW-DF2": 2.44}, "binding per atom, against free atoms": {"r²SCAN+rVV10": 5.74, "PBEsol": 6.85, "rev-vdW-DF2": 6.3}}, "agreement_on_the_sign": {"binding per atom, against lone adatoms": "all 3 methods agree"}, "structures_in_r²SCAN+rVV10": {"surface_cell_ang": [[10.87, 0.0], [0.0, 10.87]], "lowest": {"shape": "planar", "distances_between_neighbours_ang": [2.42, 2.56, 2.64], "each_atom's_nearest_in_the_slab_ang": ["Si 2.51, Si 2.57, Si 2.70, Si 2.73, Si 2.86", "H 1.72, H 1.88, Si 2.54, Si 2.56, Si 2.58", "H 1.72, H 1.87, Si 2.50, Si 2.54, Si 2.59"], "heights_over_the_clean_slab's_highest_atom_but_H_ang": [-0.76, 1.03, 1.03], "slab_bonds_parted": {"H–Si": 3, "Si–Si": 1}, "largest_move_of_a_slab_atom_but_H_ang": 0.57, "atoms'_Hirshfeld_moments_muB": [0.0, 0.0, 0.0], "moment_of_the_cell_muB": 0.0, "highest_filled_and_lowest_empty_level_on_the_mesh_from_the_vacuum_eV": [-4.85, -4.41], "binding_within_the_cluster_lifted_off_and_frozen_eV": 6.65, "binding_of_that_frozen_cluster_to_the_slab_eV": 10.57, "distance_to_its_periodic_image_ang": 9.1, "atoms_from_its_middle_ang": ["W 0.65 0.71 -1.20", "W -1.17 0.51 0.60", "W 0.52 -1.22 0.60"], "nearest_slab_atoms_ang": ["H -0.72 1.37 2.01", "H 1.48 -0.77 1.95", "H -0.88 -0.92 1.79", "Si 2.75 -0.87 -0.47", "Si -0.38 -0.45 -3.17", "Si 0.03 -3.52 -0.36", "Si -3.47 -0.01 -0.36", "Si -0.61 2.95 0.07", "Si -1.83 0.92 -1.86", "Si 0.98 -1.88 -1.87", "Si 2.39 2.38 -2.87", "Si 0.90 3.76 -1.62", "Si 1.05 1.01 -4.34", "Si 3.80 0.91 -1.62"]}}, "lone_adatom": {"binding_against_the_free_atom_eV": {"r²SCAN+rVV10": 4.9, "PBEsol": 6.1, "rev-vdW-DF2": 5.31}, "in_r²SCAN+rVV10": {"each_atom's_nearest_in_the_slab_ang": ["Si 2.34, Si 2.34, Si 2.39, Si 2.39"], "heights_over_the_clean_slab's_highest_atom_but_H_ang": [-1.39], "slab_bonds_parted": {"Si–Si": 1}, "largest_move_of_a_slab_atom_but_H_ang": 0.59, "atoms'_Hirshfeld_moments_muB": [0.0], "moment_of_the_cell_muB": 0.0, "highest_filled_and_lowest_empty_level_on_the_mesh_from_the_vacuum_eV": [-4.44, -3.85]}}, "free_atom's_unpaired_electrons": {"r²SCAN+rVV10": 6.0, "PBEsol": 6.0, "rev-vdW-DF2": 6.0, "HSE06+D3(BJ)": 6.0}, "bulk_metal_cohesive_energy_eV": {"r²SCAN+rVV10": 8.35, "PBEsol": 9.14, "rev-vdW-DF2": 8.73}, "clean_slab_in_r²SCAN+rVV10": {"band_edges_from_the_vacuum_on_a_2x2_mesh_through_Gamma_eV": [-5.19, -3.77]}, "other_runs": "Those of the lone adatom, the clean slab and the other references are in this pair's record of two atoms, and each smaller cluster's in its own.", "notes_on_the_results": {"doubts": ["The lone adatom lies 1.4 Å below the slab's highest atom but H, and so in the surface or a hollow of it.", "An atom of the lowest cluster lies 0.8 Å below the slab's highest atom but H, and so in the surface or a hollow of it.", "In r²SCAN+rVV10 the lone adatom has sunk into the surface, while 2 of the 3 atoms of the cluster that the energies use lie over 1.5 Å higher. So its bindings against lone adatoms include the cost of bringing those up, and don't say how atoms bind when they meet on top of the surface.", "The lowest cluster of 2 lies at another depth than this size's, by over 1.5 Å. So a binding that counts from such a one includes a change of place, and can be large and of either sign.", "On the learned potentials, bonds of the slab parted under 100% of the clusters of four that were let down on it. Such structures are many, so a lower one may well have been missed, for the lone adatom too."]}, "run_times": ["relaxations with a learned potential, and not DFT, 2 runs (83 atoms): 13 to 19 s each on one shared H100.", "search for a cluster's structures on the learned potential PET-MAD-S v1.6.0 (83 atoms): 1,277 s on 8 vCPUs (AMD EPYC).", "search for a cluster's structures on the learned potential PET-OMat-S v1.0.0 (83 atoms): 1,101 s on 8 vCPUs (AMD EPYC).", "r²SCAN+rVV10 points of a first look at a cluster, in the DFT code, 5 runs (83 atoms): 145 to 415 s each on 8 vCPUs (AMD EPYC, Intel Xeon).", "r²SCAN+rVV10 points of a first look at a cluster (first steps chosen on PET-MAD-S v1.6.0, corrected to them), in the DFT code, 4 runs (83 atoms): 206 to 464 s each on 8 vCPUs (AMD EPYC, Intel Xeon).", "r²SCAN+rVV10 points of a first look at a cluster (first steps chosen on PET-OMat-S v1.0.0, corrected to them), in the DFT code, 3 runs (83 atoms): 132 to 507 s each on 8 vCPUs (AMD EPYC, Intel Xeon).", "r²SCAN+rVV10 points that relax a cluster (first steps chosen on PET-MAD-S v1.6.0, corrected to them), in the DFT code (83 atoms): 115 s on 8 vCPUs (AMD EPYC).", "r²SCAN+rVV10 points that relax a cluster, in the DFT code, 2 runs (83 atoms): 69 to 83 s each on 8 vCPUs (AMD EPYC).", "r²SCAN+rVV10 points that relax a cluster (first steps chosen on PET-OMat-S v1.0.0, corrected to them), in the DFT code (83 atoms): 49 s on 8 vCPUs (AMD EPYC).", "r²SCAN+rVV10 points that relax a cluster, with the search for lower states, in the DFT code (83 atoms): 251 s on 16 vCPUs (AMD EPYC).", "search for a cluster's structures at the lone adatom's depth, on the learned potential PET-MAD-S v1.6.0, 3 runs (83 atoms): 109 to 144 s each on 16 vCPUs (AMD EPYC).", "search for a cluster's structures at the lone adatom's depth, on the learned potential PET-OMat-S v1.0.0, 3 runs (83 atoms): 64 to 111 s each on 16 vCPUs (AMD EPYC, Intel Xeon).", "r²SCAN+rVV10 points of a first look at a cluster (first steps chosen on PET-MAD-S v1.6.0, corrected to them), in the DFT code, 3 runs (83 atoms): 23 to 45 s each on one H100.", "r²SCAN+rVV10 points of a first look at a cluster (first steps chosen on PET-OMat-S v1.0.0, corrected to them), in the DFT code, 4 runs (83 atoms): 21 to 32 s each on one H100.", "PBEsol points that relax a cluster, with the search for lower states, in the DFT code (83 atoms): 161 s on 16 vCPUs (AMD EPYC).", "rev-vdW-DF2 points that relax a cluster, with the search for lower states, in the DFT code (83 atoms): 146 s on 16 vCPUs (AMD EPYC).", "r²SCAN+rVV10 single points of a cluster lifted off its slab, with the search for lower states, in the DFT code (3 atoms): 333 s on 8 vCPUs (AMD EPYC).", "r²SCAN+rVV10 points that relax a cluster, with the search for lower states, in the DFT code (83 atoms): 26 s on one H100."]}